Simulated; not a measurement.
{"title": "Diffusion of Re through ordered Ta₄N₃, as an interstitial", "series": ["Guests in ordered Ta₄N₃, between the sites", "Re in conducting nitrides, between the sites"], "method": "Plane-wave PAW DFT in our DFT code, in a neutral periodic cell of the ideal crystal, of fixed size, at 0 K, with no zero-point energy or spin–orbit coupling. The learned potential PET-MAD-S 1.6 proposed starting structures, and gives none of the values. r²SCAN relaxed them with quicker settings: a 2×2×2 k-mesh, a smearing of 0.2 eV, coarser grids, larger cores for a host's late metals, and plane waves that fade out around 390 eV. r²SCAN's energies are single points at those structures, on a 6×6×6 mesh (interpolated from a coarser one) with that cutoff at 510 eV and a search for lower electronic and magnetic states, and are extrapolated from a smearing of 0.1 eV to none. PBEsol, RPBE and optB86b-vdW gave single points on the coarse mesh, with spin only where r²SCAN has moments and with those structures stretched to each one's own lattice, and take r²SCAN's correction for the mesh. Tantalum has 13 valence electrons.", "search": "Since a low form had been set aside, a wider search let a displaced atom go about 6.1 Å from the guest, in place of 4.7. That one isn't kept. In the one that is, the potential found 49 forms and tried 247 paths between them. Over all the searches, r²SCAN made 79 relaxations, screened the saddles that could matter by single points, and made 43 climbing-image elastic bands, from bent starts. No saddle's vibrations were calculated. The search lets the guest push out a host atom that stays near, but adds no other defect to the ideal crystal. This is diffusion through the perfect lattice, while in a real film grain boundaries are often much faster.", "definitions": "The migration barrier is the highest saddle of the lowest path found on which the guest can travel without end, over the defect's lowest form. The highest saddle over the guest's own element is the solution energy plus the barrier. The guest comes from hexagonal close-packed Re. A relaxation volume is by how much the defect would swell the crystal at a fixed shape (which the bulk modulus also assumes), and directions are on the conventional cell's three axes.", "known_errors": "Interstitials' barriers in compounds haven't been checked against measurements. In tests, a final mesh 1.6 times as dense moved 9 barriers by 0.01 eV on average (0.4% of their size, and 0.03 eV at most), and 21 vacancies' formation energies by 0.03 eV on average (1.4% of their size, and 0.13 eV at most). Cells of twice the size moved 14 barriers by 0.09 eV on average (3.0% of their size, and 0.39 eV at most), and 12 vacancies' formation energies by 0.07 eV on average (2.3% of their size, and 0.29 eV at most). VASP in our DFT code's place moved 7 barriers by 0.01 eV on average (0.3% of their size, and 0.02 eV at most), and 4 vacancies' formation energies by 0.01 eV on average (0.3% of their size, and 0.02 eV at most). The search can miss a lower path or form. Of 53 routes that a test searched again, twice as hard and with other potentials, 4 ended with a saddle or a resting form over 0.1 eV lower, and 2 with one that much higher, by up to 23% of the barrier. ", "host": {"name": "ordered Ta₄N₃", "structure": "Nb₄N₃ type, which is rock salt with ordered vacancies on a quarter of the nitrogen sites", "space_group": "I4/mmm (139)", "r²SCAN lattice constants, Å": [4.381, 4.381, 8.578], "r²SCAN bulk modulus, GPa": 324, "supercell": "112 sites, at least 12.26 Å from their images", "formation energy, eV per atom": {"r²SCAN": -1.06, "PBEsol": -1.1, "RPBE": -0.75, "optB86b-vdW": -1.09}, "r²SCAN mean Bader charges, e": {"Ta": 1.41, "N": -1.89}}, "values": {"migration barrier, eV": {"r²SCAN": 2.83, "PBEsol": 2.82, "RPBE": 2.49, "optB86b-vdW": 2.76}, "solution energy, eV": {"r²SCAN": 8.26, "PBEsol": 8.18, "RPBE": 7.87, "optB86b-vdW": 7.99}, "highest saddle over the guest's own element, eV": {"r²SCAN": 11.09, "PBEsol": 11.0, "RPBE": 10.37, "optB86b-vdW": 10.75}, "directions": "That barrier is for travel in all three dimensions.", "agreement": "r²SCAN, PBEsol, RPBE and optB86b-vdW put the migration barrier from 2.49 to 2.83 eV, a spread of 12% of r²SCAN's value."}, "rates": {"about": "Each is log₁₀ of a rate in s⁻¹, as ν exp(−E/kT) with that functional's energy. ν is 17 THz, the frequency in a sine-shaped well of the limiting hop's r²SCAN height, length and mass. That leaves out the entropy and the number of equivalent hops, which can add two or more decades, and an error of 0.1 eV is 0.75 decades at 400 °C.", "one interstitial's passages over the highest saddle": {"100 °C": {"r²SCAN": -24.9, "PBEsol": -24.8, "RPBE": -20.4, "optB86b-vdW": -24.0}, "400 °C": {"r²SCAN": -7.9, "PBEsol": -7.9, "RPBE": -5.4, "optB86b-vdW": -7.4}, "800 °C": {"r²SCAN": -0.0, "PBEsol": -0.0, "RPBE": 1.5, "optB86b-vdW": 0.3}}}, "the lowest form, in r²SCAN": {"form": "The guest lies off the sites, 1.73 Å from the nearest.", "guest's nearest atoms' distances, Å": {"N": [2.33, 2.33, 2.35], "Ta": [2.38, 2.38, 2.38, 2.57, 2.78, 2.78, 3.0]}, "guest's Bader charge, e": -0.67, "guest's Bader volume, Å³": 16.0, "guest's moment, μB": 0.0, "relaxation volume, Å³": 19.0, "atoms around the guest (x y z from it, Å)": "N -0.53 1.58 -1.62; N 1.58 -0.53 -1.62; N 1.63 1.63 0.43; Ta -0.69 2.20 0.58; Ta 2.20 -0.69 0.58; Ta -0.82 -0.81 -2.08; Ta -0.50 -0.50 2.47; Ta -0.47 -2.71 0.39; Ta -2.71 -0.47 0.39; Ta 1.65 1.65 -1.89; N 1.77 -0.54 2.64; N -0.54 1.77 2.64; N 1.74 -2.75 0.42; N -2.76 1.75 0.42; N -0.50 -2.83 -1.75; N -2.83 -0.50 -1.75"}, "the highest saddle, in r²SCAN": {"on a hop in which": "an atom of N moves 1.77 Å", "guest's nearest atoms' distances, Å": {"N": [2.29, 2.43], "Ta": [2.36, 2.39, 2.41, 2.63, 2.72, 2.8, 2.88]}, "guest's Bader charge, e": -0.97, "guest's Bader volume, Å³": 17.6, "guest's moment, μB": 0.0, "relaxation volume, Å³": 25.3, "atoms around the guest (x y z from it, Å)": "N 1.57 0.55 1.58; Ta -0.62 -2.20 -0.62; Ta -0.84 0.84 2.07; Ta 2.21 0.68 -0.65; N 1.70 -1.59 -0.68; Ta -0.47 0.53 -2.53; Ta -2.64 0.49 -0.44; Ta -0.43 2.73 -0.44; Ta 1.92 -1.59 1.44; N -0.48 -1.72 -2.70; N -2.70 -1.74 -0.53; N 1.80 0.55 -2.70; N 1.78 2.76 -0.47; N -0.46 2.86 1.70; N -2.84 0.57 1.72"}, "path": {"about": "Energies here are r²SCAN's with the quicker settings, over form A, which is the lowest with the final ones. These hops can be repeated without end, and each round advances the guest by 3.1 Å along [1 -1 0] on average.", "forms": {"A": {"energy, eV": 0.0, "form": "The guest lies off the sites, 1.73 Å from the nearest."}, "B": {"energy, eV": 2.19, "form": "The guest lies off the sites, 1.69 Å from the nearest. Empty or shared sites: Ta (1.7 Å from the guest), N (2.4 Å from the guest). An atom of Ta (2.4 Å from the guest) lies off the sites, 2.04 Å from an atom of N. An atom of N (3.7 Å from the guest) lies off the sites, 1.89 Å from an atom of Ta."}, "C": {"energy, eV": 0.07, "form": "The guest lies off the sites, 1.74 Å from the nearest. Empty or shared site: N (2.5 Å from the guest). An atom of N (4.6 Å from the guest) lies off the sites, 2.14 Å from an atom of Ta."}, "D": {"energy, eV": 1.24, "form": "The guest is on a site of N, 0.09 Å from its centre. An atom of N (3.2 Å from the guest) lies off the sites, 2.12 Å from an atom of Ta."}}, "hops": [{"from": "A", "to": "B", "in which": "an atom of N moves 1.75 Å", "top, eV": 2.6}, {"from": "B", "to": "C", "in which": "an atom of N moves 1.77 Å", "top, eV": 2.85}, {"from": "C", "to": "D", "in which": "the guest moves 2.42 Å", "top, eV": 1.47}, {"from": "D", "to": "C", "in which": "the guest moves 2.42 Å", "top, eV": 1.47}, {"from": "C", "to": "B", "in which": "an atom of N moves 1.77 Å", "top, eV": 2.85}, {"from": "B", "to": "A", "in which": "an atom of N moves 1.75 Å", "top, eV": 2.6}, {"from": "A", "to": "A", "in which": "the guest moves 1.03 Å", "top, eV": 0.62}]}, "notes_on_the_results": {"doubts": ["In r²SCAN this ideal crystal would gain by forming vacancies at any chemical potentials, so a real one probably differs from it, and nothing is given for an equilibrium."]}, "run_times": ["r²SCAN relaxation of the perfect supercell, in our DFT code (112 atoms): 73 s on 16 vCPUs (AMD EPYC).", "r²SCAN single points at the full cutoff, on the fine mesh with a search for lower electronic states, and on the coarse mesh, in our DFT code (112 atoms): 1,028 s on 16 vCPUs (AMD EPYC).", "single points in PBEsol, RPBE, optB86b-vdW, in our DFT code (112 atoms): 108 s on 8 vCPUs (AMD EPYC).", "relaxations of a reference crystal or molecule in each functional, in our DFT code, 8 runs (1 to 7 atoms): 5 to 128 s each on 8 vCPUs (AMD EPYC).", "a search for forms and paths with the learned potential PET-MAD-S 1.6, which only proposes structures, 2 runs (113 atoms): 3,416 to 5,186 s each on 8 vCPUs (AMD EPYC, Intel Xeon).", "a stretch of the search for the lowest path, which is many r²SCAN relaxations and elastic bands, in our DFT code, 2 runs (113 atoms): 485 to 772 s each on one H100.", "r²SCAN single points at the full cutoff, on the fine mesh with a search for lower electronic states, and on the coarse mesh, in our DFT code, 6 runs (113 atoms): 43 to 59 s each on one H100.", "single points in PBEsol, RPBE, optB86b-vdW, in our DFT code (113 atoms): 31 s on one H100."]}